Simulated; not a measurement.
{"material": "Cmcm Sr₂Ta₂O₇(010) on Pnma GdGaO₃(001)", "family": "junctions of semiconductors and insulators", "design": {"substrate": "GdGaO3", "film": "Sr2Ta2O7", "fit": 1}, "method": "One abrupt interface between two stoichiometric slabs in vacuum, at 0 K, with the film strained to the substrate. Indices are on the axes of each space group's standard setting. Each crystal was relaxed beforehand in r²SCAN+rVV10 in VASP. The learned potential PET-MAD ranked its faces and endings, and with D3 chose the arrangement, and but for magnetic metals and some other magnets set the film's thinning and inner displacements and each slab's far face, which DFT holds as they are. r²SCAN+rVV10 in our DFT code (PAW, 480 eV, dipole correction) relaxed up to 6 Å on each side of the interface, and the same atoms of each slab alone, for up to three pairs of endings. The values are those of the pair with the highest work of separation less the cost of its two cuts, which is the potential's less what the bare slabs gain in DFT. Band edges are those of the unstrained bulk crystals in HSE06, plus any spin–orbit shift from r²SCAN in VASP, lined up by the atoms' potentials in each slab's middle, and followed to the interface along any field there.", "check_against_measurements": {"summary": "The valence offsets were compared with published measurements on 103 pairs, whatever face was measured, and the conduction offsets on 40, many of them derived from measured gaps. They were 0.91 and 0.93 eV off (root mean square). Half of the valence offsets were within 0.38 eV, but 19 missed by over 1 eV, and the worst by 3.9 eV. Sorted afterwards, those with a face that is said to be made neutral by a partly filled plane, or with a warning of a field, did no better than predicting no change, and those with a gap of over 6 eV were about 1.2 eV off. The work and the dipole are unchecked. About a fifth of the library was added after this comparison: most of its magnets, ordered alloys and semimetals, every crystal of over 24 atoms, and those with Pr, Nd or a noble gas.", "properties": {"valence offset": {"bar": "missed, with a mean error in a change of 0.92 eV, against a bar of 0.35 and 1.76 for predicting no change", "least_change_taken_as_resolved": "0.95 eV"}, "conduction offset": {"bar": "missed, with a mean error in a change of 0.70 eV, against a bar of 0.35 and 1.42 for predicting no change", "least_change_taken_as_resolved": "0.95 eV"}}}, "known_limit": "Where our DFT code holds a lanthanide's 4f shell in the core, it uses pslibrary's PAW files with an added f projector. That projector was set by agreement with VASP, so a repeat in VASP isn't wholly independent. Our DFT code often warns that a k-mesh, which is shifted off Γ, lacks the crystal's symmetry. For 107 bulk crystals with that warning, the HSE06 gaps were within 0.1 eV of VASP's. Its effect on the slabs is untested.", "warnings": ["The 4f electrons of Gd are held in the core, as for a trivalent atom, by pslibrary's PAW files with an added f projector that was set by agreement with VASP.", "Nothing tests how far the two crystals would react in time, or whether this interface could be grown. Other faces, endings or oxygen contents can give very different values."], "substrate": {"formula": "GdGaO3", "space_group": "Pnma", "lattice_lengths_A": [5.528, 7.578, 5.285], "face": "(001)", "cells_in_the_ending": 1, "outer_planes_before_relaxing": "O₂, O at 0.5 Å, Gd₂Ga₂ at 1.0 Å, O at 1.6 Å", "on_the_relaxed_bare_face": "each element's outermost atom lies at a depth of 0.0 Å for O, 0.8 Å for Gd and 0.9 Å for Ga", "hse06_gap_eV": 5.82, "r2scan_rvv10_gap_without_spin_orbit_coupling_eV": 4.77, "spin_orbit_coupling_included": true, "bare_ionisation_energy_eV": 7.56, "bare_electron_affinity_eV": 1.74}, "film": {"formula": "Sr2Ta2O7", "space_group": "Cmcm", "lattice_lengths_A": [3.955, 27.185, 5.689], "face": "(010)", "cells_in_the_ending": 1, "outer_planes_before_relaxing": "SrO₂, TaO at 1.6 Å", "on_the_relaxed_bare_face": "each element's outermost atom lies at a depth of 0.0 Å for Sr, 0.2 Å for O and 1.5 Å for Ta", "note": "The lattice lengths are the unstrained crystal's, and the bare levels the strained film's.", "hse06_gap_eV": 4.36, "r2scan_rvv10_gap_without_spin_orbit_coupling_eV": 3.43, "spin_orbit_coupling_included": true, "bare_ionisation_energy_eV": 6.36, "bare_electron_affinity_eV": 2.0}, "fit": "2 cells of Sr₂Ta₂O₇(010) on 1 of GdGaO₃(001), with [001] along [100], in 41.9 Å² and 158 atoms; the film is strained by −2.8% and −4.2% in the plane and +3.1% along its normal", "values": {"valence_offset_eV": -1.03, "conduction_offset_eV": -2.5, "work_of_separation_J_per_m2": 1.24, "shortest_distance_across_A": 2.36, "interface_dipole_eV": -2.24, "alignment": "staggered (type II), with the lower conduction edge in Sr₂Ta₂O₇ and the higher valence edge in GdGaO₃"}, "standard_errors": {}, "definitions": {"valence_offset_eV": "The film's valence edge less the substrate's.", "conduction_offset_eV": "The film's conduction edge less the substrate's.", "work_of_separation_J_per_m2": "The energy to part the interface into two relaxed slabs, with the film still strained.", "shortest_distance_across_A": "The shortest distance between an atom of the substrate and one of the film.", "interface_dipole_eV": "How far joining raises the film's levels against the substrate's, from where a common vacuum level puts them."}, "search": ["the learned potential PET-MAD, with D3's dispersion, relaxed 32 placings, and has a work of separation of 1.30 J/m² for this one", "GdGaO₃ ends, before relaxing and in one cell of its face, in O₂, O at 0.5 Å, Gd₂Ga₂ at 1.0 Å, O at 1.6 Å", "Sr₂Ta₂O₇ ends, before relaxing and in one cell of its face, in SrO₂, TaO at 1.6 Å", "the potential has no spin, and was given Y in place of Gd"], "other_endings": [], "bonding": "shortest distance across 2.36 Å (Sr–O, the film's atom first); contacts within 1.17 times their covalent radii and 0.7 Å of both atoms' shortest: Sr–O 4.8 per nm² at 2.36 Å, O–Gd 4.8 per nm² at 2.41–2.47 Å", "structure": {"cell_A": [[5.528, 0.0, 0.0], [0.0, 7.578, 0.0], [0.0, 0.0, 60.48]], "symbols": "O O O Gd Ga Ga Gd O O O O O O Gd Ga Ga Gd O O O O O O Gd Ga Ga Gd O O O O O O Gd Ga Ga Gd O O O O O O Gd Ga Ga Gd O O O O O O Gd Ga Ga Gd O O O O O O Gd Ga Ga Gd O O O Sr O O Ta O O O Ta Sr O O O O Sr Ta O O O Ta O O Sr Sr O O Ta O O O Ta Sr O O O O Sr Ta O O O Ta O O Sr Sr O O Ta O O O Ta Sr O O O O Sr Ta O O O Ta O O Sr Sr O O Ta O O O Ta Sr O O O O Sr Ta O O O Ta O O Sr", "substrate_atoms": 70, "positions_from_the_learned_potential_A": [[1.83, 3.61, 7.82], [1.83, 0.18, 7.83], [0.12, 5.68, 8.24], [2.92, 1.9, 8.6], [0.16, 7.55, 8.73], [0.17, 3.82, 8.73], [2.43, 5.69, 8.63], [5.22, 1.9, 8.91], [3.9, 4.18, 9.68], [3.9, 7.19, 9.68], [1.07, 4.14, 10.39], [1.08, 7.22, 10.39], [2.54, 1.89, 10.74], [5.15, 5.68, 11.17], [2.78, 7.57, 11.29], [2.78, 3.8, 11.29], [0.34, 1.89, 11.4], [2.97, 5.68, 11.85], [4.41, 3.35, 12.34], [4.41, 0.44, 12.34], [1.66, 3.4, 12.88], [1.66, 0.39, 12.88], [0.17, 5.68, 13.4], [3.11, 1.89, 13.84], [0.0, 0.0, 13.93], [0.0, 3.79, 13.93], [2.42, 5.68, 14.01], [5.36, 1.89, 14.45], [3.87, 4.18, 14.97], [3.87, 7.19, 14.97], [1.11, 4.18, 15.52], [1.11, 7.19, 15.52], [2.6, 1.89, 16.04], [5.18, 5.68, 16.48], [2.76, 0.0, 16.57], [2.76, 3.79, 16.57], [0.35, 1.89, 16.66], [2.93, 5.68, 17.1], [4.42, 3.4, 17.62], [4.42, 0.39, 17.62], [1.66, 3.4, 18.16], [1.66, 0.39, 18.16], [0.17, 5.68, 18.68], [3.11, 1.89, 19.12], [0.0, 0.0, 19.21], [0.0, 3.79, 19.21], [2.42, 5.68, 19.3], [5.36, 1.89, 19.74], [3.84, 4.2, 20.19], [3.84, 7.17, 20.19], [1.14, 4.21, 20.8], [1.14, 7.16, 20.8], [2.57, 1.9, 21.31], [5.16, 5.68, 21.69], [2.77, 7.58, 21.84], [2.77, 3.79, 21.84], [0.39, 1.89, 21.95], [2.97, 5.68, 22.4], [4.53, 3.53, 22.62], [4.53, 0.25, 22.61], [1.7, 3.41, 23.53], [1.7, 0.38, 23.53], [0.3, 5.68, 24.1], [2.98, 1.89, 24.73], [5.38, 0.02, 24.28], [5.38, 3.77, 24.28], [2.55, 5.68, 24.59], [5.3, 1.89, 24.67], [3.82, 3.99, 25.31], [3.81, 7.38, 25.31], [1.44, 1.89, 52.04], [0.08, 3.78, 52.65], [2.79, 3.78, 52.66], [4.2, 3.79, 51.51], [4.19, 1.89, 51.07], [0.01, 3.79, 49.75], [2.83, 3.79, 49.76], [1.43, 3.79, 48.5], [4.19, 1.89, 48.44], [1.42, 1.89, 48.22], [0.04, 3.79, 46.97], [2.81, 3.79, 46.96], [4.19, 5.68, 45.71], [1.43, 5.68, 45.52], [4.19, 3.79, 45.42], [0.1, 3.8, 44.2], [2.76, 3.77, 44.19], [1.43, 5.68, 42.87], [1.43, 3.79, 42.52], [0.11, 3.77, 41.2], [2.74, 3.8, 41.2], [4.19, 5.68, 40.9], [1.43, 3.79, 39.02], [5.51, 1.9, 38.72], [2.87, 1.88, 38.72], [4.19, 1.89, 37.4], [4.19, 3.79, 37.05], [5.53, 5.67, 35.73], [2.86, 5.7, 35.73], [1.43, 1.89, 34.5], [4.19, 3.79, 34.4], [1.42, 3.79, 34.21], [0.04, 1.9, 32.96], [2.81, 1.89, 32.95], [4.16, 3.79, 31.69], [1.44, 3.79, 31.55], [4.19, 1.9, 31.41], [0.23, 1.89, 30.34], [2.92, 1.91, 30.02], [1.43, 3.78, 28.86], [1.22, 1.89, 28.48], [5.18, 5.69, 27.61], [2.31, 5.68, 27.01], [3.8, 3.82, 27.7], [1.44, 5.68, 52.04], [0.08, 7.57, 52.65], [2.79, 7.57, 52.66], [4.2, 7.57, 51.51], [4.19, 5.68, 51.07], [0.01, 7.58, 49.75], [2.83, 7.58, 49.76], [1.43, 7.58, 48.5], [4.19, 5.68, 48.44], [1.42, 5.68, 48.22], [0.04, 0.0, 46.97], [2.81, 7.58, 46.96], [4.19, 1.89, 45.71], [1.43, 1.89, 45.52], [4.19, 7.58, 45.42], [0.1, 0.01, 44.2], [2.76, 7.56, 44.19], [1.43, 1.89, 42.87], [1.43, 7.58, 42.52], [0.11, 7.56, 41.2], [2.74, 0.01, 41.2], [4.19, 1.89, 40.9], [1.43, 7.58, 39.02], [5.51, 5.69, 38.72], [2.87, 5.67, 38.72], [4.19, 5.68, 37.4], [4.19, 7.58, 37.05], [5.53, 1.88, 35.73], [2.86, 1.91, 35.73], [1.43, 5.68, 34.5], [4.19, 7.58, 34.4], [1.42, 7.58, 34.21], [0.04, 5.69, 32.96], [2.81, 5.68, 32.95], [4.15, 0.0, 31.68], [1.43, 0.01, 31.55], [4.18, 5.68, 31.42], [0.23, 5.69, 30.36], [2.93, 5.67, 30.01], [1.45, 0.01, 28.86], [1.21, 5.68, 28.5], [5.17, 1.89, 27.63], [2.36, 1.9, 26.98], [3.8, 7.55, 27.69]], "relaxed_positions_A": [[1.83, 3.61, 7.82], [1.83, 0.18, 7.83], [0.12, 5.68, 8.24], [2.92, 1.9, 8.6], [0.16, 7.55, 8.73], [0.17, 3.82, 8.73], [2.43, 5.69, 8.63], [5.22, 1.9, 8.91], [3.9, 4.18, 9.68], [3.9, 7.19, 9.68], [1.07, 4.14, 10.39], [1.08, 7.22, 10.39], [2.54, 1.89, 10.74], [5.15, 5.68, 11.17], [2.78, 7.57, 11.29], [2.78, 3.8, 11.29], [0.34, 1.89, 11.4], [2.97, 5.68, 11.85], [4.41, 3.35, 12.34], [4.41, 0.44, 12.34], [1.66, 3.4, 12.88], [1.66, 0.39, 12.88], [0.17, 5.68, 13.4], [3.11, 1.89, 13.84], [0.0, 0.0, 13.93], [0.0, 3.79, 13.93], [2.42, 5.68, 14.01], [5.36, 1.89, 14.45], [3.87, 4.18, 14.97], [3.87, 7.19, 14.97], [1.11, 4.18, 15.52], [1.11, 7.19, 15.52], [2.6, 1.89, 16.04], [5.18, 5.68, 16.48], [2.76, 0.0, 16.57], [2.76, 3.79, 16.57], [0.35, 1.89, 16.66], [2.93, 5.68, 17.1], [4.42, 3.4, 17.62], [4.42, 0.39, 17.62], [1.66, 3.4, 18.16], [1.66, 0.39, 18.16], [0.17, 5.68, 18.68], [3.11, 1.89, 19.12], [0.0, 0.0, 19.21], [0.0, 3.79, 19.21], [2.42, 5.68, 19.3], [5.36, 1.89, 19.74], [3.87, 4.19, 20.22], [3.87, 7.18, 20.22], [1.13, 4.17, 20.81], [1.13, 7.19, 20.81], [2.59, 1.89, 21.37], [5.18, 5.68, 21.73], [2.77, 7.58, 21.86], [2.77, 3.79, 21.86], [0.37, 1.89, 21.95], [2.94, 5.68, 22.37], [4.49, 3.52, 22.72], [4.49, 0.27, 22.72], [1.68, 3.45, 23.55], [1.68, 0.34, 23.55], [0.29, 5.68, 24.16], [3.01, 1.89, 24.71], [5.41, 0.02, 24.34], [5.41, 3.77, 24.34], [2.57, 5.68, 24.61], [5.36, 1.89, 24.76], [3.84, 3.98, 25.38], [3.84, 7.39, 25.38], [1.42, 1.89, 52.1], [0.06, 3.78, 52.71], [2.77, 3.79, 52.72], [4.18, 3.79, 51.57], [4.17, 1.89, 51.13], [-0.01, 3.79, 49.81], [2.8, 3.79, 49.82], [1.4, 3.79, 48.56], [4.17, 1.89, 48.5], [1.4, 1.89, 48.28], [0.02, 3.79, 47.03], [2.79, 3.79, 47.03], [4.17, 5.68, 45.78], [1.4, 5.68, 45.58], [4.17, 3.79, 45.49], [0.07, 3.8, 44.26], [2.74, 3.77, 44.26], [1.4, 5.68, 42.93], [1.4, 3.79, 42.59], [0.09, 3.78, 41.26], [2.72, 3.8, 41.27], [4.17, 5.68, 40.96], [1.4, 3.79, 39.08], [5.48, 1.91, 38.78], [2.85, 1.88, 38.78], [4.17, 1.89, 37.46], [4.17, 3.79, 37.12], [5.5, 5.67, 35.79], [2.84, 5.7, 35.79], [1.4, 1.89, 34.56], [4.17, 3.79, 34.47], [1.4, 3.79, 34.27], [0.02, 1.9, 33.02], [2.79, 1.89, 33.02], [4.13, 3.79, 31.77], [1.42, 3.78, 31.59], [4.17, 1.89, 31.47], [0.2, 1.89, 30.4], [2.89, 1.9, 30.09], [1.42, 3.78, 28.93], [1.21, 1.89, 28.52], [5.15, 5.68, 27.69], [2.28, 5.68, 27.05], [3.78, 3.81, 27.74], [1.42, 5.68, 52.1], [0.06, 7.57, 52.71], [2.77, 7.57, 52.72], [4.18, 7.58, 51.57], [4.17, 5.68, 51.13], [-0.01, 7.58, 49.81], [2.8, 7.58, 49.82], [1.4, 7.58, 48.56], [4.17, 5.68, 48.5], [1.4, 5.68, 48.28], [0.02, 0.0, 47.03], [2.79, 7.58, 47.03], [4.17, 1.89, 45.78], [1.4, 1.89, 45.58], [4.17, 7.58, 45.49], [0.07, 0.01, 44.26], [2.74, 7.56, 44.26], [1.4, 1.89, 42.93], [1.4, 7.58, 42.59], [0.09, 7.56, 41.26], [2.72, 0.01, 41.27], [4.17, 1.89, 40.96], [1.4, 7.58, 39.08], [5.48, 5.69, 38.78], [2.85, 5.67, 38.78], [4.17, 5.68, 37.46], [4.17, 7.58, 37.12], [5.5, 1.88, 35.79], [2.84, 1.91, 35.79], [1.4, 5.68, 34.56], [4.17, 7.58, 34.47], [1.4, 7.58, 34.27], [0.02, 5.69, 33.02], [2.79, 5.68, 33.02], [4.13, 0.0, 31.77], [1.42, 0.01, 31.59], [4.16, 5.68, 31.48], [0.2, 5.68, 30.42], [2.89, 5.68, 30.09], [1.43, 0.01, 28.93], [1.19, 5.68, 28.55], [5.15, 1.89, 27.7], [2.34, 1.9, 27.02], [3.78, 7.56, 27.74]], "largest_force_eV_per_A": 0.03}, "notes_on_the_results": {"warnings": ["In the slab of Sr₂Ta₂O₇, the elements' potentials have shifted from the bulk's by amounts that differ by 0.36 eV, and their mean places its edges.", "Alone, the slab of Sr₂Ta₂O₇ has rearranged, moving an atom of Sr by 1.2 Å, much as in the joined cell. Its bare levels are that slab's, and the work is measured against it."]}, "run_times": ["structure search with the learned potential PET-MAD and D3 (158 atoms): 463 s on 16 vCPUs (AMD EPYC).", "r²SCAN+rVV10 potentials and edges of a bulk crystal in our DFT code (20 atoms): 6 s on 16 vCPUs (AMD EPYC).", "HSE06 band edges of a bulk crystal in our DFT code (20 atoms): 21 s on 60 vCPUs (AMD EPYC).", "r²SCAN+rVV10 potentials and edges of a bulk crystal in our DFT code (22 atoms): 7 s on 16 vCPUs (AMD EPYC).", "HSE06 band edges of a bulk crystal in our DFT code (22 atoms): 16 s on 60 vCPUs (Intel Xeon).", "r²SCAN+rVV10 relaxation of a slab in our DFT code, 2 runs (70 to 158 atoms): 220 to 3,020 s each on 16 vCPUs (Intel Xeon).", "r²SCAN+rVV10 single point of a slab in our DFT code, 2 runs (70 to 158 atoms): 158 to 1,539 s each on 16 vCPUs (Intel Xeon).", "r²SCAN+rVV10 relaxation of a slab in our DFT code (88 atoms): 153 s on 16 vCPUs (Intel Xeon).", "r²SCAN+rVV10 single point of a slab in our DFT code (88 atoms): 74 s on 16 vCPUs (Intel Xeon)."]}